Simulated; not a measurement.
{"property": "segregation of a dopant, solute or vacancy to a planar fault", "host": "GaAs", "host_structure": "zinc-blende", "fault": "antiphase boundary on (1 1 0)", "guest": "Sn on a site of Ga, at a charge of +1", "series": ["Guests on sites of Ga at the antiphase boundary on (1 1 0) in zinc-blende GaAs"], "definition": "A segregation energy is that of the cell with the guest at a site, less that with it at the reference, 9.0 Å from the fault's middle. A negative one means that the fault binds the guest. The two elements change places across the boundary, so that as built like atoms bond, as many of each. As the clean fault relaxed, its two sides moved 0.3 Å sideways from the ideal structure's. The cell has a uniform background of opposite charge, and no free carriers. The record is for this charge alone, which needn't be the stable one.", "method": "r²SCAN, with plane waves and PAW, in a fixed periodic cell of 216 sites, in which the faults lie 18 Å apart and the guest 11.3 Å from its images. The learned potential PET-MAD, which knows no charge, relaxed 20 starts, with the guest or its neighbours pushed off each site. r²SCAN relaxed every atom, from each ideal site, shaken and without symmetry. The plane waves faded out smoothly about a cutoff of 390 eV, with Gaussian smearing of 0.01 eV, and energies are taken to zero width. The k-mesh was 2×2×1, shifted off Γ. The DFT code's search for lower electronic states ran on each final structure, and included magnetic ones. HSE06 and PBEsol repeated the main sites as single points on r²SCAN's structures, at 300 and 300 eV. The structures were scaled by 0.999 for PBEsol, which brings the pure host to that functional's own volume. There is no spin–orbit coupling, and no vibration or temperature. Neighbours are listed out to 2.99 Å, or to 1.22 times the nearest one's distance if that is more.", "known_errors": "No segregation energy has been checked against a measurement. Wider or longer cells moved ten guests' energies by 0.003 eV (3%) on average, and at most by 0.019. A search with about three times the starts, and harder shakes, changed one of 32 cases drawn at random by over 0.01 eV: an interstitial H, by 0.08. None of those guests had a lone pair.", "segregation_energy_on_the_site_nearest_the_fault's_middle_eV": {"r2SCAN": -0.259, "HSE06": -0.277, "PBEsol": -0.232}, "agreement": "The methods agree on the sign. They span 0.045, or 18% of their mean size.", "sites": [{"height_ang": -0.95, "segregation_energy_eV": {"r2SCAN": -0.259, "HSE06": -0.277, "PBEsol": -0.232}, "r2SCAN": {"without_the_guest": {"neighbours_ang": "1 Ga at 2.421, 1 As at 2.457, 2 As at 2.477", "bader_charge_e": 0.54}, "neighbours_ang": "1 As at 2.600, 1 Ga at 2.614, 2 As at 2.625", "move_off_the_site_ang": 0.03, "bader_charge_e": 0.59, "gap_on_a_mesh_that_misses_the_band_edges_eV": 1.11}}, {"height_ang": -3.02, "segregation_energy_eV": {"r2SCAN": -0.005, "HSE06": -0.001, "PBEsol": -0.004}, "r2SCAN": {"without_the_guest": {"neighbours_ang": "2 As at 2.450, 1 As at 2.464, 1 As at 2.485", "bader_charge_e": 0.76}, "neighbours_ang": "2 As at 2.599, 1 As at 2.607, 1 As at 2.631", "move_off_the_site_ang": 0.01, "bader_charge_e": 0.83, "gap_on_a_mesh_that_misses_the_band_edges_eV": 1.05}}, {"height_ang": -5.04, "segregation_energy_eV": {"r2SCAN": -0.001}, "r2SCAN": {"without_the_guest": {"neighbours_ang": "1 As at 2.444, 1 As at 2.449, 2 As at 2.454", "bader_charge_e": 0.77}, "neighbours_ang": "2 As at 2.594, 2 As at 2.599", "move_off_the_site_ang": 0.01, "bader_charge_e": 0.84, "gap_on_a_mesh_that_misses_the_band_edges_eV": 1.18}}, {"height_ang": -7.03, "segregation_energy_eV": {"r2SCAN": -0.009}, "r2SCAN": {"without_the_guest": {"neighbours_ang": "2 As at 2.454, 2 As at 2.461", "bader_charge_e": 0.77}, "neighbours_ang": "2 As at 2.599, 2 As at 2.606", "move_off_the_site_ang": 0.0, "bader_charge_e": 0.84, "gap_on_a_mesh_that_misses_the_band_edges_eV": 1.18}}, {"height_ang": 9.04, "role": "the reference", "stands_at_eV": 0.0, "r2SCAN": {"without_the_guest": {"neighbours_ang": "4 As at 2.452", "bader_charge_e": 0.77}, "neighbours_ang": "4 As at 2.598", "move_off_the_site_ang": 0.0, "bader_charge_e": 0.84, "gap_on_a_mesh_that_misses_the_band_edges_eV": 1.26}}], "clean_fault_r2SCAN": {"energy_mJ_per_m2": 489, "expansion_along_the_normal_ang": 0.043, "volume_for_each_site_ang3": 22.82}, "perfect_crystal_r2SCAN": {"space_group": "F-43m (216)", "unstrained_cell_to_which_the_indices_refer": {"a_ang": 5.668, "b_ang": 5.668, "c_ang": 5.668, "alpha": 90.0, "beta": 90.0, "gamma": 90.0}, "bulk_modulus_at_fixed_shape_and_sites_GPa": 72, "unstrained_gap_eV": 0.96}, "structures_r2SCAN": {"about": "The atoms are those nearest the guest, in Å from it, with z along the fault's normal.", "cell_ang": [[0.0, 11.336, 0.0], [-12.024, 0.0, 0.0], [0.0, 0.0, 36.158]], "at_a_height_of_-0.95_ang": ["Sn 0.000 0.000 0.000", "As 0.000 -1.340 -2.228", "Ga 0.000 -1.611 2.058", "As 2.109 1.557 -0.123", "As -2.109 1.558 -0.123", "As 2.012 2.755 2.014", "As -2.011 2.755 2.014", "Ga -2.043 -2.709 -2.105", "Ga 2.044 -2.709 -2.105", "As 0.000 -0.179 4.021", "Ga -4.044 -0.001 -0.015", "Ga 4.045 -0.001 -0.015", "As 2.040 -2.967 1.997", "As -2.040 -2.967 1.997", "Ga 0.000 0.165 -4.170", "Ga 2.010 3.032 -2.140", "Ga -2.009 3.032 -2.140"], "at_the_reference": ["Sn 0.000 0.000 0.000", "As 0.000 1.493 -2.124", "As 0.000 1.493 2.124", "As 2.117 -1.508 0.000", "As -2.117 -1.508 0.000", "Ga 4.048 0.026 0.000", "Ga -4.048 0.026 0.000", "Ga 0.000 -0.032 -4.063", "Ga 0.000 -0.031 4.063", "Ga 2.047 2.868 -2.028", "Ga 2.047 2.868 2.029", "Ga -2.047 2.868 -2.028", "Ga -2.047 2.868 2.029", "Ga 2.013 -2.873 -2.063", "Ga 2.013 -2.873 2.063", "Ga -2.013 -2.873 -2.063", "Ga -2.013 -2.873 2.063"]}, "run_times": ["r²SCAN relaxation of the perfect crystal, in the DFT code (2 atoms): 9 s on 8 vCPUs (AMD EPYC).", "a search of a boundary's structures on the learned potential PET-MAD (36 atoms): 35 s on 16 vCPUs (Intel Xeon).", "r²SCAN relaxation of a fault, with single points of it and of the perfect crystal, in the DFT code (36 atoms): 297 s on 16 vCPUs (AMD EPYC).", "a search of a guest's sites and forms on the learned potential PET-MAD (216 atoms): 137 s on 16 vCPUs (AMD EPYC).", "r²SCAN runs of the wide cell without a guest, in the DFT code, 2 runs (216 atoms): 38 to 178 s each on 16 vCPUs (AMD EPYC).", "r²SCAN relaxation and single point of a guest at one site, in the DFT code, 5 runs (216 atoms): 627 to 982 s each on 16 vCPUs (AMD EPYC).", "HSE06 single points on r²SCAN's structures, in the DFT code (216 atoms): 74 s on one H200.", "PBEsol search for the perfect crystal's volume, in the DFT code (2 atoms): 3 s on 8 vCPUs (AMD EPYC).", "PBEsol single points on r²SCAN's structures, in the DFT code, 3 runs (216 atoms): 352 to 457 s each on 16 vCPUs (AMD EPYC)."]}